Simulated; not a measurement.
{"material": "Pm-3m LaSn₃(110) on F-43m InP(110)", "family": "metals on semiconductors and insulators", "design": {"substrate": "InP", "film": "LaSn3", "fit": 1}, "method": "One abrupt interface between two stoichiometric slabs in vacuum, at 0 K, with the film strained to the substrate. Indices are on the axes of each space group's standard setting. Each crystal was relaxed beforehand in r²SCAN+rVV10 in VASP. The learned potential PET-MAD ranked its faces and endings, and with D3 chose the arrangement, and but for magnetic metals and some other magnets set the film's thinning and inner displacements and each slab's far face, which DFT holds as they are. r²SCAN+rVV10 in our DFT code (PAW, 480 eV, dipole correction) relaxed up to 6 Å on each side of the interface, and the same atoms of each slab alone, for up to three pairs of endings. The values are those of the pair with the highest work of separation less the cost of its two cuts, which is the potential's less what the bare slabs gain in DFT. Band edges are those of the unstrained bulk crystals in HSE06, plus any spin–orbit shift from r²SCAN in VASP, lined up by the atoms' potentials in each slab's middle, and followed to the interface along any field there.", "check_against_measurements": {"summary": "The barriers were compared with published measurements on 249 pairs, whatever face was measured and with a pair's two barriers related by its measured gap, and were 0.45 eV off for electrons and 0.53 for holes (root mean square), with the largest misses on wide gaps. Their differences between two substrates under one metal beat predicting none, though for electrons only narrowly without the gaps of over 5 eV, but those between two metals on one substrate didn't: they were 0.44 eV off against 0.38, though 70% of those measured at 0.2 eV or more had the right sign. The works were compared with those of 62 pairs, mostly from liquid drops on ceramics or glass and then raised by 28% (the median by which the solid metals' calculated surface energies exceed their liquids' measured surface tensions), and were 0.76 J/m² too high on average, most of all on nitrides, SiC and diamond, and their differences were worse than predicting none (1.04 against 0.54 J/m²). The dipole is unchecked. Where two metals' barriers were calculated to differ by 0.65 eV or more, the measured difference was typically a third of that, so a ranking of metals is the calculation's, and may not hold in real contacts. The 25 electron barriers that were calculated at 0.6 eV or less, with 1.5 eV or more for holes, were 0.5 eV too low on average. About a fifth of the library was added after this comparison: most of its magnets, ordered alloys and semimetals, every crystal of over 24 atoms, and those with Pr, Nd or a noble gas. Eleven electron barriers with those metals, seven of them Cr's, were then 0.77 eV off, or 0.43 without Cr on BN, which was 2.2 eV too low. Three more were stopped unfinished.", "properties": {"electron barrier": {"bar": "missed, with an error in a change of substrate of 0.63 eV, against a bar of 0.40 and 1.31 for predicting no change", "least_change_taken_as_resolved": "0.65 eV"}, "hole barrier": {"bar": "missed, with an error in a change of substrate of 0.80 eV, against a bar of 0.40 and 1.71 for predicting no change", "least_change_taken_as_resolved": "0.8 eV"}}, "failed": {"a barrier's change between two metals on one substrate": "an error of 0.44 eV, against a bar of 0.40 and 0.38 for predicting no change", "work of separation": "an error in a change of 1.04 J/m², against a bar of 0.45 and 0.54 for predicting no change"}}, "known_limit": "Against measurements of liquid metals on crystals with a gap, this method's works of separation did worse than predicting no change. They are those of ideal, clean faces, and can be many times the measured ones, above all on diamond, SiC and nitrides. Our DFT code often warns that a k-mesh, which is shifted off Γ, lacks the crystal's symmetry. For 107 bulk crystals with that warning, the HSE06 gaps were within 0.1 eV of VASP's. Its effect on the slabs is untested.", "warnings": ["Nothing tests how far the two crystals would react in time, or whether this interface could be grown. Other faces, endings or oxygen contents can give very different values."], "caution": "Some of these results are doubtful; see the notes after them.", "substrate": {"formula": "InP", "space_group": "F-43m", "lattice_lengths_A": [5.886, 5.886, 5.886], "face": "(110)", "cells_in_the_ending": 1, "outer_planes_before_relaxing": "InP, InP at 2.1 Å", "on_the_relaxed_bare_face": "each element's outermost atom lies at a depth of 0.0 Å for P and 0.7 Å for In", "hse06_gap_eV": 1.38, "r2scan_rvv10_gap_without_spin_orbit_coupling_eV": 1.06, "spin_orbit_coupling_included": true, "bare_ionisation_energy_eV": 5.61, "bare_electron_affinity_eV": 4.23}, "film": {"formula": "LaSn3", "space_group": "Pm-3m", "lattice_lengths_A": [4.781, 4.781, 4.781], "face": "(110)", "cells_in_the_ending": 1, "outer_planes_before_relaxing": "LaSn, Sn₂ at 1.7 Å", "on_the_relaxed_bare_face": "each element's outermost atom lies at a depth of 0.0 Å for Sn and 0.3 Å for La", "note": "The lattice lengths are the unstrained crystal's, and the bare levels the strained film's.", "bare_work_function_eV": 3.34}, "fit": "3 cells of LaSn₃(110) on 4 of InP(110), with [1-11] along [1-10], in 98.0 Å² and 136 atoms; the film is strained by +0.5% and +0.5% in the plane and −0.2% along its normal", "values": {"electron_barrier_eV": 0.46, "hole_barrier_eV": 0.92, "work_of_separation_J_per_m2": 1.06, "shortest_distance_across_A": 2.83, "interface_dipole_eV": -1.36}, "standard_errors": {}, "definitions": {"electron_barrier_eV": "The substrate's conduction edge less the Fermi level.", "hole_barrier_eV": "The Fermi level less the substrate's valence edge.", "work_of_separation_J_per_m2": "The energy to part the interface into two relaxed slabs, with the film still strained.", "shortest_distance_across_A": "The shortest distance between an atom of the substrate and one of the film.", "interface_dipole_eV": "How far joining raises the film's levels against the substrate's, from where a common vacuum level puts them."}, "search": ["the learned potential PET-MAD, with D3's dispersion, relaxed 32 placings of 3 pairs of endings, and has a work of separation of 1.07 J/m² for this one", "InP ends, before relaxing and in one cell of its face, in InP, InP at 2.1 Å", "LaSn₃ ends, before relaxing and in one cell of its face, in LaSn, Sn₂ at 1.7 Å"], "other_endings": ["in the same DFT with LaSn₃ ending in Sn₂, LaSn at 1.7 Å, which ranks 0.22 J/m² behind: electron barrier 0.52 eV, hole barrier 0.86 eV, dipole −0.48 eV and work of separation 0.84 J/m², with a bare work function of 4.27 eV for LaSn₃ and Sn–P nearest across (its joined cell's furthest atom, of Sn, moved 0.63 Å)", "in the same DFT with LaSn₃ ending in Sn, LaSn at 1.7 Å (the cut goes through a plane of Sn₂, and leaves it partly filled, with Sn), which ranks 0.25 J/m² behind: electron barrier 0.51 eV, hole barrier 0.87 eV, dipole −0.60 eV and work of separation 0.84 J/m², with a bare work function of 4.14 eV for LaSn₃ and Sn–P nearest across (its joined cell's furthest atom, of Sn, moved 1.20 Å; less sure, for a rearranged joined cell)"], "bonding": "shortest distance across 2.83 Å (La–P, the film's atom first); contacts within 1.17 times their covalent radii and 0.7 Å of both atoms' shortest: La–P 4.1 per nm² at 2.83–3.13 Å, Sn–P 1.0 per nm² at 2.87 Å, Sn–In 3.1 per nm² at 2.87–3.08 Å, La–In 3.1 per nm² at 3.26–3.57 Å", "structure": {"cell_A": [[8.324, 0.0, 0.0], [0.0, 11.772, 0.0], [0.0, 0.0, 48.0]], "symbols": "In P In P In P In P In P In P In P In P In P In P In P In P In P In P In P In P In P In P In P In P In P In P In P In P In P In P In P In P In P In P In P In P In P In P In P In P In P In P In P In P In P In P In P In P Sn Sn La Sn Sn Sn La Sn Sn Sn La Sn Sn Sn La Sn Sn Sn La Sn Sn Sn La Sn Sn Sn La Sn Sn Sn La Sn Sn Sn La Sn Sn Sn La Sn Sn Sn La Sn Sn Sn La Sn", "substrate_atoms": 88, "positions_from_the_learned_potential_A": [[8.32, 11.35, 7.31], [2.08, 4.23, 6.65], [2.08, 2.93, 8.87], [0.0, 1.47, 8.97], [0.0, 11.75, 11.06], [2.08, 4.38, 11.0], [2.08, 2.94, 13.11], [0.0, 1.47, 13.11], [0.0, 0.0, 15.19], [2.08, 4.41, 15.19], [2.08, 2.94, 17.27], [0.0, 1.47, 17.27], [0.0, 0.0, 19.35], [2.08, 4.41, 19.35], [2.08, 2.94, 21.43], [0.0, 1.47, 21.43], [0.01, 11.74, 23.48], [2.07, 4.48, 23.48], [2.05, 2.97, 25.5], [8.31, 1.46, 25.57], [0.09, 11.61, 27.51], [2.1, 4.34, 27.66], [8.32, 5.47, 7.31], [2.08, 10.12, 6.65], [2.08, 8.82, 8.87], [0.0, 7.35, 8.97], [0.0, 5.87, 11.06], [2.08, 10.27, 11.0], [2.08, 8.83, 13.11], [0.0, 7.36, 13.11], [0.0, 5.89, 15.19], [2.08, 10.3, 15.19], [2.08, 8.83, 17.27], [0.0, 7.36, 17.27], [0.0, 5.89, 19.35], [2.08, 10.3, 19.35], [2.08, 8.83, 21.43], [0.0, 7.36, 21.43], [8.3, 5.92, 23.5], [2.07, 10.23, 23.55], [2.15, 8.74, 25.63], [8.28, 7.41, 25.58], [8.05, 5.76, 27.49], [2.21, 10.17, 27.73], [4.16, 11.35, 7.31], [6.24, 4.23, 6.65], [6.25, 2.93, 8.87], [4.16, 1.47, 8.97], [4.16, 11.75, 11.06], [6.24, 4.38, 11.0], [6.24, 2.94, 13.11], [4.16, 1.47, 13.11], [4.16, 0.0, 15.19], [6.24, 4.41, 15.19], [6.24, 2.94, 17.27], [4.16, 1.47, 17.27], [4.16, 0.0, 19.35], [6.24, 4.41, 19.35], [6.24, 2.94, 21.43], [4.16, 1.47, 21.43], [4.14, 11.7, 23.43], [6.25, 4.41, 23.52], [6.21, 2.94, 25.59], [4.12, 1.52, 25.4], [4.05, 0.21, 27.52], [6.18, 4.08, 27.86], [4.16, 5.47, 7.31], [6.24, 10.12, 6.65], [6.25, 8.82, 8.87], [4.16, 7.35, 8.97], [4.16, 5.87, 11.06], [6.24, 10.27, 11.0], [6.24, 8.83, 13.11], [4.16, 7.36, 13.11], [4.16, 5.89, 15.19], [6.24, 10.3, 15.19], [6.24, 8.83, 17.27], [4.16, 7.36, 17.27], [4.16, 5.89, 19.35], [6.24, 10.3, 19.35], [6.24, 8.83, 21.43], [4.16, 7.36, 21.43], [4.19, 5.91, 23.55], [6.24, 10.28, 23.53], [6.19, 8.93, 25.7], [4.23, 7.27, 25.75], [4.27, 5.86, 27.97], [6.15, 10.42, 27.84], [6.61, 10.57, 41.34], [1.48, 8.32, 41.35], [6.82, 7.48, 39.83], [4.04, 9.44, 39.96], [1.24, 8.49, 38.15], [6.85, 10.4, 38.15], [4.04, 9.44, 36.53], [6.81, 7.48, 36.53], [6.81, 10.43, 34.84], [1.26, 8.46, 34.84], [6.81, 7.48, 33.26], [4.06, 9.38, 33.18], [1.29, 8.49, 31.52], [6.88, 10.43, 31.56], [4.22, 9.32, 29.86], [7.12, 7.41, 29.86], [1.06, 2.72, 41.34], [4.25, 0.47, 41.35], [1.27, 11.41, 39.83], [6.81, 1.59, 39.96], [4.01, 0.64, 38.15], [1.3, 2.56, 38.15], [6.81, 1.6, 36.53], [1.26, 11.41, 36.53], [1.26, 2.58, 34.84], [4.04, 0.62, 34.84], [1.27, 11.36, 33.26], [6.74, 1.53, 33.21], [4.12, 0.4, 31.68], [1.0, 2.67, 31.74], [6.53, 1.7, 29.88], [1.33, 0.3, 30.07], [3.83, 6.64, 41.34], [7.03, 4.4, 41.35], [4.04, 3.56, 39.83], [1.26, 5.52, 39.96], [6.79, 4.56, 38.15], [4.08, 6.48, 38.15], [1.26, 5.52, 36.53], [4.04, 3.56, 36.53], [4.04, 6.5, 34.84], [6.81, 4.54, 34.84], [4.02, 3.56, 33.08], [1.37, 5.71, 33.34], [6.82, 4.6, 31.51], [4.35, 6.4, 31.22], [1.49, 5.48, 30.21], [3.3, 2.5, 29.46]], "relaxed_positions_A": [[8.32, 11.35, 7.31], [2.08, 4.23, 6.65], [2.08, 2.93, 8.87], [0.0, 1.47, 8.97], [0.0, 11.75, 11.06], [2.08, 4.38, 11.0], [2.08, 2.94, 13.11], [0.0, 1.47, 13.11], [0.0, 0.0, 15.19], [2.08, 4.41, 15.19], [2.08, 2.94, 17.27], [0.0, 1.47, 17.27], [0.0, 0.0, 19.35], [2.08, 4.41, 19.35], [2.08, 2.94, 21.43], [0.0, 1.47, 21.43], [0.0, 11.75, 23.5], [2.07, 4.49, 23.48], [2.05, 2.98, 25.5], [8.32, 1.47, 25.58], [0.1, 11.62, 27.54], [2.08, 4.34, 27.67], [8.32, 5.47, 7.31], [2.08, 10.12, 6.65], [2.08, 8.82, 8.87], [0.0, 7.35, 8.97], [0.0, 5.87, 11.06], [2.08, 10.27, 11.0], [2.08, 8.83, 13.11], [0.0, 7.36, 13.11], [0.0, 5.89, 15.19], [2.08, 10.3, 15.19], [2.08, 8.83, 17.27], [0.0, 7.36, 17.27], [0.0, 5.89, 19.35], [2.08, 10.3, 19.35], [2.08, 8.83, 21.43], [0.0, 7.36, 21.43], [8.3, 5.93, 23.52], [2.07, 10.23, 23.55], [2.17, 8.73, 25.63], [8.27, 7.44, 25.59], [8.04, 5.8, 27.5], [2.23, 10.18, 27.72], [4.16, 11.35, 7.31], [6.24, 4.23, 6.65], [6.25, 2.93, 8.87], [4.16, 1.47, 8.97], [4.16, 11.75, 11.06], [6.24, 4.38, 11.0], [6.24, 2.94, 13.11], [4.16, 1.47, 13.11], [4.16, 0.0, 15.19], [6.24, 4.41, 15.19], [6.24, 2.94, 17.27], [4.16, 1.47, 17.27], [4.16, 0.0, 19.35], [6.24, 4.41, 19.35], [6.24, 2.94, 21.43], [4.16, 1.47, 21.43], [4.14, 11.71, 23.44], [6.26, 4.42, 23.52], [6.22, 2.96, 25.61], [4.12, 1.55, 25.38], [4.05, 0.26, 27.51], [6.2, 4.06, 27.89], [4.16, 5.47, 7.31], [6.24, 10.12, 6.65], [6.25, 8.82, 8.87], [4.16, 7.35, 8.97], [4.16, 5.87, 11.06], [6.24, 10.27, 11.0], [6.24, 8.83, 13.11], [4.16, 7.36, 13.11], [4.16, 5.89, 15.19], [6.24, 10.3, 15.19], [6.24, 8.83, 17.27], [4.16, 7.36, 17.27], [4.16, 5.89, 19.35], [6.24, 10.3, 19.35], [6.24, 8.83, 21.43], [4.16, 7.36, 21.43], [4.2, 5.91, 23.56], [6.24, 10.28, 23.53], [6.17, 8.96, 25.72], [4.25, 7.26, 25.76], [4.27, 5.84, 28.0], [6.13, 10.46, 27.85], [6.62, 10.53, 41.42], [1.49, 8.28, 41.44], [6.83, 7.44, 39.92], [4.05, 9.4, 40.05], [1.25, 8.45, 38.24], [6.86, 10.37, 38.23], [4.05, 9.41, 36.61], [6.82, 7.44, 36.61], [6.82, 10.39, 34.92], [1.27, 8.43, 34.92], [6.82, 7.44, 33.34], [4.12, 9.43, 33.23], [1.29, 8.42, 31.57], [6.92, 10.41, 31.59], [4.18, 9.37, 29.88], [7.11, 7.45, 29.91], [1.07, 2.68, 41.42], [4.26, 0.43, 41.44], [1.28, 11.37, 39.92], [6.82, 1.56, 40.05], [4.02, 0.6, 38.24], [1.31, 2.52, 38.23], [6.82, 1.56, 36.61], [1.27, 11.37, 36.61], [1.27, 2.54, 34.92], [4.05, 0.58, 34.92], [1.29, 11.3, 33.33], [6.76, 1.51, 33.3], [4.13, 0.46, 31.75], [1.05, 2.58, 31.78], [6.59, 1.71, 29.92], [1.37, 0.16, 30.1], [3.84, 6.6, 41.42], [7.04, 4.36, 41.44], [4.05, 3.52, 39.92], [1.27, 5.48, 40.05], [6.79, 4.52, 38.24], [4.08, 6.44, 38.23], [1.27, 5.48, 36.61], [4.05, 3.52, 36.61], [4.05, 6.46, 34.92], [6.82, 4.5, 34.92], [4.0, 3.56, 33.17], [1.33, 5.62, 33.39], [6.8, 4.56, 31.58], [4.31, 6.4, 31.26], [1.44, 5.39, 30.23], [3.31, 2.5, 29.49]], "largest_force_eV_per_A": 0.024}, "notes_on_the_results": {"warnings": ["The joined cell has rearranged, moving an atom of Sn in LaSn₃ by 1.3 Å, and another search could end elsewhere."]}, "run_times": ["structure search with the learned potential PET-MAD and D3 (136 atoms): 250 s on 16 vCPUs (AMD EPYC).", "r²SCAN+rVV10 potentials and edges of a bulk crystal in our DFT code (2 atoms): 13 s on 16 vCPUs (Intel Xeon).", "HSE06 band edges of a bulk crystal in our DFT code (2 atoms): 19 s on 16 vCPUs (Intel Xeon).", "r²SCAN+rVV10 relaxation of a slab in our DFT code, 7 runs (48 to 136 atoms): 59 to 440 s each on 16 vCPUs (Intel Xeon).", "r²SCAN+rVV10 single point of a slab in our DFT code, 3 runs (136 atoms): 114 to 142 s each on 60 vCPUs (AMD EPYC, Intel Xeon).", "r²SCAN+rVV10 single point of a slab in our DFT code, 4 runs (48 to 88 atoms): 51 to 277 s each on 16 vCPUs (Intel Xeon)."]}